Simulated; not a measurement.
{"formula": "Ba3YRhO6", "space_group": "R-3c", "property": "elastic stiffness", "method": {"name": "r²SCAN, from the stresses under strains of about 1% with the atoms relaxed, at 0 K", "program": "dft", "known_error": "In our tests of r²SCAN on semiconductors and insulators without moments, the bulk modulus was typically 6% from the measured one (167 crystals), and the shear modulus 4%, mostly too high (57)."}, "notes": ["The constants are the independent ones, in Voigt's notation, with x along a and y in the plane of a and b.", "The first three moduli are a polycrystal's, as Hill's means of Reuss's and Voigt's bounds, and they give the sound speeds and the Debye temperature. The hydrostatic bulk modulus is a single crystal's, in the limit of zero pressure. The minimum conductivity is Cahill's estimate of what vibrations alone would carry in the same solid fully disordered, at high temperature, and isn't the crystal's.", "An elastically stable crystal can still have unstable vibrations.", "The remaining notes are on the crystal's structure and ground state.", "In our tests on compounds of Rh, Ir, Pd, Pt or Au with oxygen or a halogen, the gap in r²SCAN was typically 30 to 50% narrower than HSE06's, which may itself be too wide."], "values": {"bulk_modulus_GPa": 109, "shear_modulus_GPa": 54.5, "young_modulus_GPa": 140, "poisson_ratio": 0.29, "elastically_stable": true, "elastic_constants_GPa": {"C11": 173, "C12": 77.2, "C13": 63.4, "C33": 236, "C44": 52.5, "C14": 6.0}, "density_g_per_cm3": 6.57, "hydrostatic_bulk_modulus_GPa": 109, "bulk_modulus_bounds_GPa": [109, 110], "shear_modulus_bounds_GPa": [53.2, 55.7], "universal_anisotropy_index": 0.25, "bulk_over_shear_modulus": 2.01, "young_moduli_along_x_y_z_GPa": [131, 131, 204], "linear_compressibilities_along_x_y_z_per_TPa": [3.39, 3.39, 2.42], "longitudinal_sound_speed_km_per_s": 5.26, "transverse_sound_speed_km_per_s": 2.88, "mean_sound_speed_km_per_s": 3.21, "debye_temperature_K": 379, "minimum_lattice_thermal_conductivity_W_per_m_K": 0.96}, "structure": {"cell": {"a": 10.295, "c": 11.566}, "sites": [["Ba", "18e", 0.3677, 0, 0.25], ["Y", "6a", 0, 0, 0.25], ["Rh", "6b", 0, 0, 0], ["O", "36f", 0.0187, 0.1684, 0.3864]], "relaxed_in": "r²SCAN", "starting_structure": "a guess, made by putting other elements into another crystal's structure, and relaxing or resizing it with learned potentials"}, "ground_state": {"method": "r²SCAN", "program": "dft", "energy_above_hull_meV_per_atom": 0, "magnetic_order": "none"}, "run_times": {"this_property": ["r²SCAN relaxation in a fixed cell for the elastic constants, 4 runs (22 atoms, 54 k-points): from 14 s (4 steps) to 20 s (5 steps) on 16 vCPUs (AMD EPYC), summing to 68 s."]}}